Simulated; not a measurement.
{"series": "Adsorption of the hydrides of Ge, As, Se and Br on hydroxylated monoclinic HfO₂(-111), with 2.3 terminal OH and 2.3 bridging OH per nm²", "what_changes": "the element", "about": "These values are gathered from the members' own records, and the series may have further members that aren't given here. A pair of members is compared in the methods that have both. The methods disagree on it if two put it in opposite orders, each by more than any stated margin, and it's otherwise too close to tell if one is within that margin. Signs are counted likewise. A percentage is null where the mean size is within the margin. Agreement between methods doesn't show that they're right.", "quantities": [{"quantity": "adsorption energy, in eV", "methods_and_checks": ["Plane-wave PAW DFT, with one adsorbate in a periodic slab's cell. A learned potential proposed the poses, r²SCAN+rVV10 relaxed the best, and the other functionals took its lowest structure, which they relaxed again on metals and left as it was elsewhere, so another form may be lower in them. Each value is for the lowest structure found in which the adsorbate stays whole, counted from the clean slab and the free adsorbate, and is negative for binding. A member that reacted in every start, or in effect in its lowest structure, is missing. Reactions weren't searched for and no barrier was calculated, so a member with no remark on a lower product may be only metastable too. Members can also differ in their cell, as each one's coverage shows, and unlike surfaces in their slab's thickness and in how fully they're ended."], "members": [{"member": "GeH4", "note": "0.8 per nm²; H partly bonded to the surface's Hf at 2.36 Å; its class is unchecked against measurements", "r²SCAN+rVV10": -0.47, "rev-vdW-DF2": -0.36, "RPBE-D3": -0.38, "HSE06-D3": -0.53, "ωB97M-V": -0.5}, {"member": "AsH3", "note": "0.8 per nm²; As bonded to the surface's Hf at 2.99 Å; its class is unchecked against measurements", "r²SCAN+rVV10": -0.68, "rev-vdW-DF2": -0.56, "RPBE-D3": -0.59, "HSE06-D3": -0.81, "ωB97M-V": -0.73}, {"member": "H2Se", "note": "0.8 per nm²; Se bonded to the surface's Hf at 3.03 Å; the search also met a lower product of a reaction, at -1.17 eV in r²SCAN+rVV10; its class is unchecked against measurements", "r²SCAN+rVV10": -0.74, "rev-vdW-DF2": -0.63, "RPBE-D3": -0.61, "HSE06-D3": -0.82, "ωB97M-V": -0.75}, {"member": "HBr", "note": "0.8 per nm²; Br bonded to the surface's Hf at 3.20 Å, hydrogen-bonded; the search also met a lower product of a reaction, at -1.86 eV in r²SCAN+rVV10; its class is unchecked against measurements", "r²SCAN+rVV10": -0.62, "rev-vdW-DF2": -0.52, "RPBE-D3": -0.5, "HSE06-D3": -0.64, "ωB97M-V": -0.55}], "agreement": {"margin": 0.05, "all methods": {"on_each_member's_sign": {"agree": 4, "disagree": 0}, "on_each_pair's_order": {"agree": 3, "disagree": 0, "too_close_to_tell": 3}}, "rev-vdW-DF2 against r²SCAN+rVV10": {"on_each_member's_sign": {"agree": 4, "disagree": 0}, "on_each_pair's_order": {"agree": 5, "disagree": 0, "too_close_to_tell": 1}, "mean_difference": 0.11, "mean_absolute_difference_as_percent_of_the_mean_size": 17.5, "mean_absolute_difference_in_changes_between_members_as_percent_of_their_mean_size": 6.9}, "RPBE-D3 against r²SCAN+rVV10": {"on_each_member's_sign": {"agree": 4, "disagree": 0}, "on_each_pair's_order": {"agree": 5, "disagree": 0, "too_close_to_tell": 1}, "mean_difference": 0.108, "mean_absolute_difference_as_percent_of_the_mean_size": 17.1, "mean_absolute_difference_in_changes_between_members_as_percent_of_their_mean_size": 17.2}, "HSE06-D3 against r²SCAN+rVV10": {"on_each_member's_sign": {"agree": 4, "disagree": 0}, "on_each_pair's_order": {"agree": 5, "disagree": 0, "too_close_to_tell": 1}, "mean_difference": -0.0725, "mean_absolute_difference_as_percent_of_the_mean_size": 11.6, "mean_absolute_difference_in_changes_between_members_as_percent_of_their_mean_size": 40.2}, "ωB97M-V against r²SCAN+rVV10": {"on_each_member's_sign": {"agree": 4, "disagree": 0}, "on_each_pair's_order": {"agree": 4, "disagree": 0, "too_close_to_tell": 2}, "mean_difference": -0.005, "mean_absolute_difference_as_percent_of_the_mean_size": 6.4, "mean_absolute_difference_in_changes_between_members_as_percent_of_their_mean_size": 43.7}}}]}